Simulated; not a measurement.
{"formula": "Y4PtSn8", "space_group": "Pmm2", "property": "electric field gradients and quadrupole couplings", "method": {"name": "r²SCAN", "program": "dft", "known_error": "These runs use's own PAW data, which differ from the ground state's."}, "notes": ["The gradients are for atoms at rest. Vzz is the tensor's principal value of largest size. A site's number counts its element's sites in the structure's order.", "Spin–orbit coupling is left out, which can move the gradients at and beside Pt and Sn. In our tests it moved some heavy elements' by next to nothing, and Bi's in Bi₂Se₃ by over half.", "We haven't compared a gradient at Pt with measurement, so the known error doesn't cover it."], "caution": "Some of these results are doubtful; see the notes after them.", "values": {"sites": {"Y1": {"Vzz_1e21_V_per_m2": 2.55, "asymmetry": 0.42}, "Y2": {"Vzz_1e21_V_per_m2": -0.93, "asymmetry": 0.48}, "Y3": {"Vzz_1e21_V_per_m2": 0.71, "asymmetry": 0.77}, "Y4": {"Vzz_1e21_V_per_m2": 3.3, "asymmetry": 0.13}, "Pt": {"Vzz_1e21_V_per_m2": -1.9, "asymmetry": 0.91, "Vzz_axis": "along a"}, "Sn1": {"Vzz_1e21_V_per_m2": -15.2, "asymmetry": 0.05}, "Sn2": {"Vzz_1e21_V_per_m2": 6.24, "asymmetry": 0.57}, "Sn3": {"Vzz_1e21_V_per_m2": 21.1, "asymmetry": 0.68}, "Sn4": {"Vzz_1e21_V_per_m2": 17.3, "asymmetry": 0.96}, "Sn5": {"Vzz_1e21_V_per_m2": 20.9, "asymmetry": 0.91}, "Sn6": {"Vzz_1e21_V_per_m2": 20.0, "asymmetry": 0.77}, "Sn7": {"Vzz_1e21_V_per_m2": 18.2, "asymmetry": 0.79}, "Sn8": {"Vzz_1e21_V_per_m2": -17.2, "asymmetry": 0.13}}}, "structure": {"cell": {"a": 4.351, "b": 4.387, "c": 17.465}, "sites": [["Y", "1a", 0, 0, 0], ["Y", "1b", 0, 0.5, 0.4827], ["Y", "1c", 0.5, 0, 0.1981], ["Y", "1d", 0.5, 0.5, 0.7009], ["Pt", "1a", 0, 0, 0.7721], ["Sn", "1a", 0, 0, 0.3426], ["Sn", "1a", 0, 0, 0.6251], ["Sn", "1b", 0, 0.5, 0.1608], ["Sn", "1b", 0, 0.5, 0.8617], ["Sn", "1c", 0.5, 0, 0.5161], ["Sn", "1c", 0.5, 0, 0.8631], ["Sn", "1d", 0.5, 0.5, 0.0473], ["Sn", "1d", 0.5, 0.5, 0.3368]], "relaxed_in": "r²SCAN", "starting_structure": "a guess, made by putting other elements into a known structure and scaling its cell"}, "ground_state": {"method": "r²SCAN", "program": "dft", "energy_above_hull_meV_per_atom": 52, "magnetic_order": "none"}, "notes_on_the_results": {"notes": ["At Pt, a coarser mesh of k-points changes the gradient by 14%.", "By Löwdin's projections in the DFT code, Pt's d orbitals hold 9.09 electrons, and dxy + dx²−y² − (dxz + dyz)/2 − dz² is +0.01, with z along the axis of Vzz. These counts move charge from anions to cations, so they compare only between sites with like neighbours, and to about 0.03 electron. A positive imbalance makes Vzz more positive, but uneven p orbitals, which aren't counted, often outweigh it.", "The gradient at Pt is what is left of large parts that cancel.", "At Y1, Y2, Y3, Y4, Sn1, Sn2, Sn3, Sn4, Sn5, Sn6, Sn7 and Sn8, a coarser mesh of k-points may change the gradient by up to a quarter, or by 0.04 × 10²¹ V/m² where it is small.", "Where the asymmetry is near 1, Vzz's sign and axis say little."]}, "run_times": {"this_property": ["r²SCAN single point with electric field gradients (13 atoms, 576 k-points): 1.9 min on 4 vCPUs (Intel Xeon).", "r²SCAN single point with electric field gradients on a coarser k-mesh as a check (13 atoms, 256 k-points): 46 s on 4 vCPUs (Intel Xeon).", "r²SCAN single point (13 atoms, 256 k-points): 30 s on 16 vCPUs (AMD EPYC).", "Together these used 19 vCPU-minutes."]}}